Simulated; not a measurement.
{"series": "The 180° wall on (10-10), the zigzag inversion boundary IDB*, in bulk ZnS that is strained across its polar axis", "what_changes": "the biaxial strain", "about": "These values are gathered from the members' own records, and the series may have further members that aren't given here. A pair of members is compared in the methods that have both. The methods disagree on it if two put it in opposite orders, each by more than any stated margin, and it's otherwise too close to tell if one is within that margin. Signs are counted likewise. A percentage is null where the mean size is within the margin. Agreement between methods doesn't show that they're right.", "quantities": [{"quantity": "the wall's energy, in mJ/m²", "methods_and_checks": ["Plane-wave PAW DFT at 0 K in the DFT code. r²SCAN+rVV10, r²SCAN and PBEsol each have their own structures, and the LDA and HSE06 are single points on the first's, scaled to their own lattices. No directly measured wall energy was found to check these against."], "members": [{"member": "−4%", "r²SCAN+rVV10": 227.9, "r²SCAN": 206.8, "PBEsol": 206.1, "LDA": 235.3, "HSE06": 184.3}, {"member": "−2%", "r²SCAN+rVV10": 199.2, "r²SCAN": 180.7, "PBEsol": 181.1, "LDA": 207.4, "HSE06": 161.1}, {"member": "0%", "r²SCAN+rVV10": 170.7, "r²SCAN": 154.7, "PBEsol": 155.4, "LDA": 178.7, "HSE06": 138.1}, {"member": "+2%", "r²SCAN+rVV10": 143.9, "r²SCAN": 130.3, "PBEsol": 130.9, "LDA": 151.0, "HSE06": 115.9}, {"member": "+4%", "r²SCAN+rVV10": 120.0, "r²SCAN": 108.6, "PBEsol": 108.6, "LDA": 125.8, "HSE06": 96.5}], "agreement": {"margin": 2.0, "all methods": {"on_each_member's_sign": {"agree": 5, "disagree": 0}, "on_each_pair's_order": {"agree": 10, "disagree": 0}}, "r²SCAN against r²SCAN+rVV10": {"on_each_member's_sign": {"agree": 5, "disagree": 0}, "on_each_pair's_order": {"agree": 10, "disagree": 0}, "mean_difference": -16.1, "mean_absolute_difference_as_percent_of_the_mean_size": 9.4, "mean_absolute_difference_in_changes_between_members_as_percent_of_their_mean_size": 9.0}, "PBEsol against r²SCAN+rVV10": {"on_each_member's_sign": {"agree": 5, "disagree": 0}, "on_each_pair's_order": {"agree": 10, "disagree": 0}, "mean_difference": -15.9, "mean_absolute_difference_as_percent_of_the_mean_size": 9.2, "mean_absolute_difference_in_changes_between_members_as_percent_of_their_mean_size": 9.6}, "LDA against r²SCAN+rVV10": {"on_each_member's_sign": {"agree": 5, "disagree": 0}, "on_each_pair's_order": {"agree": 10, "disagree": 0}, "mean_difference": 7.3, "mean_absolute_difference_as_percent_of_the_mean_size": 4.2, "mean_absolute_difference_in_changes_between_members_as_percent_of_their_mean_size": 2.1}, "HSE06 against r²SCAN+rVV10": {"on_each_member's_sign": {"agree": 5, "disagree": 0}, "on_each_pair's_order": {"agree": 10, "disagree": 0}, "mean_difference": -33.2, "mean_absolute_difference_as_percent_of_the_mean_size": 19.2, "mean_absolute_difference_in_changes_between_members_as_percent_of_their_mean_size": 18.6}}}, {"quantity": "the barrier to one step of the whole wall, in mJ/m²", "methods_and_checks": ["Plane-wave PAW DFT at 0 K in the DFT code. r²SCAN+rVV10, r²SCAN and PBEsol each have their own structures, and the LDA and HSE06 are single points on the first's, scaled to their own lattices. These barriers are for a periodic cell, and none has been checked against a measurement. In AlN eight defects' effects on one changed by 100% of their mean size, on average, in a cell of twice the area."], "members": [{"member": "−4%", "r²SCAN+rVV10": 350.5, "r²SCAN": 338.9, "PBEsol": 357.0, "LDA": 388.3, "HSE06": 325.2}, {"member": "−2%", "r²SCAN+rVV10": 294.3, "r²SCAN": 284.4, "PBEsol": 299.8, "LDA": 326.7, "HSE06": 274.3}, {"member": "0%", "r²SCAN+rVV10": 250.1, "r²SCAN": 244.1, "PBEsol": 255.2, "LDA": 277.2, "HSE06": 235.1}, {"member": "+2%", "r²SCAN+rVV10": 216.9, "r²SCAN": 213.6, "PBEsol": 220.9, "LDA": 239.3, "HSE06": 207.2}, {"member": "+4%", "r²SCAN+rVV10": 191.1, "r²SCAN": 190.8, "PBEsol": 194.6, "LDA": 209.0, "HSE06": 185.8}], "agreement": {"margin": 2.0, "all methods": {"on_each_member's_sign": {"agree": 5, "disagree": 0}, "on_each_pair's_order": {"agree": 10, "disagree": 0}}, "r²SCAN against r²SCAN+rVV10": {"on_each_member's_sign": {"agree": 5, "disagree": 0}, "on_each_pair's_order": {"agree": 10, "disagree": 0}, "mean_difference": -6.22, "mean_absolute_difference_as_percent_of_the_mean_size": 2.4, "mean_absolute_difference_in_changes_between_members_as_percent_of_their_mean_size": 7.4}, "PBEsol against r²SCAN+rVV10": {"on_each_member's_sign": {"agree": 5, "disagree": 0}, "on_each_pair's_order": {"agree": 10, "disagree": 0}, "mean_difference": 4.92, "mean_absolute_difference_as_percent_of_the_mean_size": 1.9, "mean_absolute_difference_in_changes_between_members_as_percent_of_their_mean_size": 1.9}, "LDA against r²SCAN+rVV10": {"on_each_member's_sign": {"agree": 5, "disagree": 0}, "on_each_pair's_order": {"agree": 10, "disagree": 0}, "mean_difference": 27.5, "mean_absolute_difference_as_percent_of_the_mean_size": 10.6, "mean_absolute_difference_in_changes_between_members_as_percent_of_their_mean_size": 12.6}, "HSE06 against r²SCAN+rVV10": {"on_each_member's_sign": {"agree": 5, "disagree": 0}, "on_each_pair's_order": {"agree": 10, "disagree": 0}, "mean_difference": -15.1, "mean_absolute_difference_as_percent_of_the_mean_size": 5.8, "mean_absolute_difference_in_changes_between_members_as_percent_of_their_mean_size": 12.7}}}]}